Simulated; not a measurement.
{"series": "Pairs of Mg on a site of Si with a defect between the sites in 4H-SiC, at the charge 0", "what_changes": "the partner", "about": "These values are gathered from the members' own records, and the series may have further members that aren't given here. A pair of members is compared in the methods that have both. The methods disagree on it if two put it in opposite orders, each by more than any stated margin, and it's otherwise too close to tell if one is within that margin. Signs are counted likewise. A percentage is null where the mean size is within the margin. Agreement between methods doesn't show that they're right.", "quantities": [{"quantity": "the relaxation volume, in Å³", "methods_and_checks": ["Plane-wave PAW DFT, from supercells' stresses, with each method on its own lattice. Against measurements, and as a share of their mean size, HSE06 missed the volumes of 12 dopants in Si, Ge, GaAs and diamond by 20% on average, the pressure shifts of 16 levels in Si, Ge, GaAs and InP by 19%, and the traceless dipoles of 6 defects in Si and diamond by 26%, with every clear sign right. Most of those levels' shifts are largely the band's own. No other host was checked, and so no oxide or nitride."], "members": [{"member": "an interstitial C", "HSE06": 17.3, "DD-r²SCAN": 17.4, "r²SCAN": 17.5}, {"member": "an interstitial F", "HSE06": 15.3, "DD-r²SCAN": 15.2, "r²SCAN": 15.5, "HSEsol": 14.9}, {"member": "an interstitial H", "HSE06": 9.8, "DD-r²SCAN": 9.9, "r²SCAN": 9.9}, {"member": "an interstitial O", "HSE06": 15.9, "DD-r²SCAN": 15.8, "r²SCAN": 16.0}], "agreement": {"margin": 0.7, "all methods": {"on_each_member's_sign": {"agree": 4, "disagree": 0}, "on_each_pair's_order": {"agree": 5, "disagree": 0, "too_close_to_tell": 1}}, "DD-r²SCAN against HSE06": {"on_each_member's_sign": {"agree": 4, "disagree": 0}, "on_each_pair's_order": {"agree": 5, "disagree": 0, "too_close_to_tell": 1}, "mean_difference": 0.0, "mean_absolute_difference_as_percent_of_the_mean_size": 0.7, "mean_absolute_difference_in_changes_between_members_as_percent_of_their_mean_size": 3.5}, "r²SCAN against HSE06": {"on_each_member's_sign": {"agree": 4, "disagree": 0}, "on_each_pair's_order": {"agree": 5, "disagree": 0, "too_close_to_tell": 1}, "mean_difference": 0.15, "mean_absolute_difference_as_percent_of_the_mean_size": 1.0, "mean_absolute_difference_in_changes_between_members_as_percent_of_their_mean_size": 1.7}}}]}